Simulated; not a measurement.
{"material": "P6₃/mmc InSe(0001) on Pnma SrV₂O₆(001)", "family": "junctions of semiconductors and insulators", "design": {"substrate": "SrV2O6", "film": "InSe", "fit": 1}, "method": "One abrupt interface between two stoichiometric slabs in vacuum, at 0 K, with the film strained to the substrate. Indices are on the axes of each space group's standard setting. Each crystal was relaxed beforehand in r²SCAN+rVV10 in VASP. The learned potential PET-MAD ranked its faces and endings, and with D3 chose the arrangement, and but for magnetic metals and some other magnets set the film's thinning and inner displacements and each slab's far face, which DFT holds as they are. r²SCAN+rVV10 in our DFT code (PAW, 480 eV, dipole correction) relaxed up to 6 Å on each side of the interface, and the same atoms of each slab alone, for up to three pairs of endings. The values are those of the pair with the highest work of separation less the cost of its two cuts, which is the potential's less what the bare slabs gain in DFT. Band edges are those of the unstrained bulk crystals in HSE06, plus any spin–orbit shift from r²SCAN in VASP, lined up by the atoms' potentials in each slab's middle, and followed to the interface along any field there.", "check_against_measurements": {"summary": "The valence offsets were compared with published measurements on 103 pairs, whatever face was measured, and the conduction offsets on 40, many of them derived from measured gaps. They were 0.91 and 0.93 eV off (root mean square). Half of the valence offsets were within 0.38 eV, but 19 missed by over 1 eV, and the worst by 3.9 eV. Sorted afterwards, those with a face that is said to be made neutral by a partly filled plane, or with a warning of a field, did no better than predicting no change, and those with a gap of over 6 eV were about 1.2 eV off. The work and the dipole are unchecked. About a fifth of the library was added after this comparison: most of its magnets, ordered alloys and semimetals, every crystal of over 24 atoms, and those with Pr, Nd or a noble gas.", "properties": {"valence offset": {"bar": "missed, with a mean error in a change of 0.92 eV, against a bar of 0.35 and 1.76 for predicting no change", "least_change_taken_as_resolved": "0.95 eV"}, "conduction offset": {"bar": "missed, with a mean error in a change of 0.70 eV, against a bar of 0.35 and 1.42 for predicting no change", "least_change_taken_as_resolved": "0.95 eV"}}}, "warnings": ["Only those faces of SrV₂O₆ that have small cells were tried, so it may have one of lower energy.", "Nothing tests how far the two crystals would react in time, or whether this interface could be grown. Other faces, endings or oxygen contents can give very different values."], "substrate": {"formula": "SrV2O6", "space_group": "Pnma", "lattice_lengths_A": [9.663, 3.646, 12.536], "face": "(001)", "cells_in_the_ending": 1, "outer_planes_before_relaxing": "O, VO₂ at 0.7 Å, SrVO at 1.2 Å, O at 2.4 Å", "on_the_relaxed_bare_face": "each element's outermost atom lies at a depth of 0.0 Å for O, 0.7 Å for V and 1.2 Å for Sr", "hse06_gap_eV": 4.21, "r2scan_rvv10_gap_without_spin_orbit_coupling_eV": 2.97, "spin_orbit_coupling_included": true, "bare_ionisation_energy_eV": 8.21, "bare_electron_affinity_eV": 4.0}, "film": {"formula": "InSe", "space_group": "P6_3/mmc", "lattice_lengths_A": [4.026, 4.026, 16.911], "face": "(0001)", "cells_in_the_ending": 1, "outer_planes_before_relaxing": "Se, In at 1.3 Å", "on_the_relaxed_bare_face": "each element's outermost atom lies at a depth of 0.0 Å for Se and 1.3 Å for In", "note": "The lattice lengths are the unstrained crystal's, and the bare levels the strained film's.", "hse06_gap_eV": 1.12, "r2scan_rvv10_gap_without_spin_orbit_coupling_eV": 0.81, "spin_orbit_coupling_included": true, "bare_ionisation_energy_eV": 5.69, "bare_electron_affinity_eV": 4.57}, "fit": "5 cells of InSe(0001) on 2 of SrV₂O₆(001), with [1-100] along [010], in 70.5 Å² and 168 atoms; the film is strained by +4.6% and −4.0% in the plane and −0.3% along its normal", "values": {"valence_offset_eV": 2.57, "conduction_offset_eV": -0.51, "work_of_separation_J_per_m2": 0.25, "shortest_distance_across_A": 3.11, "interface_dipole_eV": 0.05, "alignment": "straddling (type I), with the lower conduction edge in InSe and the higher valence edge in InSe"}, "standard_errors": {}, "definitions": {"valence_offset_eV": "The film's valence edge less the substrate's.", "conduction_offset_eV": "The film's conduction edge less the substrate's.", "work_of_separation_J_per_m2": "The energy to part the interface into two relaxed slabs, with the film still strained.", "shortest_distance_across_A": "The shortest distance between an atom of the substrate and one of the film.", "interface_dipole_eV": "How far joining raises the film's levels against the substrate's, from where a common vacuum level puts them."}, "search": ["the learned potential PET-MAD, with D3's dispersion, relaxed 32 placings, and has a work of separation of 0.26 J/m² for this one", "SrV₂O₆ ends, before relaxing and in one cell of its face, in O, VO₂ at 0.7 Å, SrVO at 1.2 Å, O at 2.4 Å", "InSe ends, before relaxing and in one cell of its face, in Se, In at 1.3 Å"], "other_endings": [], "bonding": "shortest distance across 3.11 Å (Se–O, the film's atom first); contacts within 1.17 times their covalent radii and 0.7 Å of both atoms' shortest: none", "structure": {"cell_A": [[-7.292, 0.0, 0.0], [-3.646, -9.663, 0.0], [0.0, 0.0, 56.0]], "symbols": "O O V O O Sr V O O O O V Sr O O V O O O O V O O Sr V O O O O V Sr O O V O O O O V O O Sr V O O O O V Sr O O V O O O O V O O Sr V O O O O V Sr O O V O O O O V O O Sr V O O O O V Sr O O V O O O O V O O Sr V O O O O V Sr O O V O O Se In In Se Se In In Se Se In In Se Se In In Se Se In In Se Se In In Se Se In In Se Se In In Se Se In In Se Se In In Se Se In In Se Se In In Se Se In In Se Se In In Se Se In In Se", "substrate_atoms": 108, "positions_from_the_learned_potential_A": [[-6.38, -3.91, 6.68], [-4.56, -1.82, 7.08], [-6.38, -2.41, 7.39], [-6.38, -0.29, 7.41], [-4.55, -7.94, 7.45], [-6.38, -6.16, 7.87], [-4.55, -9.6, 7.83], [-6.38, -2.7, 8.98], [-4.56, -5.14, 9.34], [-4.55, -0.17, 9.46], [-6.38, -7.54, 9.88], [-4.56, -4.8, 10.95], [-6.38, -1.24, 10.99], [-4.56, -3.16, 11.19], [-6.38, -5.14, 11.42], [-6.38, -7.19, 11.45], [-4.56, -6.7, 11.74], [-6.38, -8.67, 12.26], [-4.56, -1.0, 12.82], [-6.38, -2.95, 13.36], [-4.56, -2.47, 13.65], [-4.56, -4.52, 13.65], [-6.38, -6.52, 13.86], [-4.56, -8.39, 14.06], [-6.38, -4.86, 14.12], [-4.56, -2.1, 15.23], [-6.38, -9.4, 15.6], [-6.38, -4.57, 15.74], [-4.56, -6.93, 16.12], [-6.38, -0.03, 17.22], [-4.56, -3.56, 17.29], [-6.38, -1.68, 17.48], [-4.56, -9.35, 17.69], [-4.56, -7.3, 17.69], [-6.38, -7.78, 17.98], [-4.56, -5.83, 18.53], [-6.38, -3.83, 19.08], [-4.56, -1.87, 19.62], [-6.38, -2.36, 19.9], [-6.38, -0.31, 19.95], [-4.56, -8.0, 20.16], [-6.38, -6.09, 20.32], [-4.56, -9.64, 20.42], [-6.37, -2.72, 21.47], [-4.56, -5.02, 21.88], [-4.55, -0.31, 22.04], [-6.35, -7.57, 22.32], [-4.56, -4.79, 23.51], [-6.37, -1.33, 23.49], [-4.55, -3.13, 23.89], [-6.38, -5.14, 23.93], [-6.38, -7.25, 23.9], [-4.55, -6.68, 24.24], [-6.42, -8.72, 24.67], [-2.73, -3.91, 6.68], [-0.91, -1.82, 7.08], [-2.73, -2.41, 7.39], [-2.73, -0.29, 7.41], [-8.2, -7.94, 7.45], [-2.73, -6.16, 7.87], [-8.2, -9.6, 7.83], [-2.73, -2.7, 8.98], [-8.2, -5.14, 9.34], [-0.91, -0.17, 9.46], [-10.02, -7.54, 9.88], [-8.2, -4.8, 10.95], [-2.73, -1.24, 10.99], [-8.2, -3.16, 11.19], [-2.73, -5.14, 11.42], [-2.74, -7.19, 11.45], [-8.2, -6.7, 11.74], [-10.03, -8.67, 12.26], [-0.91, -1.0, 12.82], [-2.73, -2.95, 13.36], [-8.2, -2.47, 13.65], [-8.2, -4.52, 13.65], [-2.73, -6.52, 13.86], [-8.2, -8.39, 14.06], [-2.73, -4.86, 14.12], [-0.91, -2.1, 15.23], [-10.03, -9.4, 15.6], [-2.73, -4.57, 15.74], [-8.2, -6.93, 16.12], [-2.73, -0.03, 17.22], [-8.2, -3.56, 17.29], [-2.73, -1.68, 17.48], [-8.2, -9.35, 17.69], [-8.2, -7.3, 17.69], [-10.03, -7.78, 17.98], [-8.2, -5.83, 18.53], [-2.73, -3.83, 19.08], [-0.91, -1.87, 19.63], [-2.74, -2.36, 19.91], [-2.73, -0.31, 19.95], [-8.2, -8.0, 20.17], [-2.74, -6.08, 20.33], [-8.21, -9.64, 20.41], [-2.74, -2.73, 21.47], [-8.2, -5.02, 21.84], [-0.91, -0.31, 22.04], [-10.05, -7.57, 22.32], [-8.2, -4.78, 23.47], [-2.74, -1.33, 23.49], [-8.2, -3.12, 23.84], [-2.73, -5.14, 23.93], [-10.02, -7.25, 23.9], [-8.2, -6.67, 24.16], [-9.98, -8.72, 24.67], [-8.18, -3.1, 49.32], [-6.9, -5.03, 48.06], [-6.89, -5.03, 45.27], [-8.18, -3.1, 44.01], [-6.87, -5.03, 40.89], [-8.15, -3.1, 39.63], [-8.15, -3.11, 36.83], [-6.87, -5.04, 35.58], [-8.18, -3.11, 32.46], [-6.89, -5.04, 31.21], [-6.9, -5.03, 28.42], [-8.18, -3.11, 27.15], [-4.54, -5.04, 49.32], [-3.25, -6.97, 48.06], [-3.25, -6.97, 45.27], [-4.53, -5.03, 44.01], [-3.22, -6.96, 40.89], [-4.5, -5.03, 39.63], [-4.5, -5.04, 36.83], [-3.22, -6.97, 35.58], [-4.53, -5.05, 32.46], [-3.25, -6.98, 31.2], [-3.27, -7.0, 28.42], [-4.54, -5.05, 27.18], [-4.54, -8.9, 49.32], [-6.9, -1.17, 48.06], [-6.89, -1.17, 45.27], [-4.53, -8.9, 44.01], [-6.87, -1.17, 40.89], [-4.5, -8.9, 39.63], [-4.5, -8.9, 36.83], [-6.87, -1.17, 35.58], [-4.53, -8.91, 32.46], [-6.89, -1.18, 31.2], [-6.9, -1.16, 28.4], [-4.54, -8.92, 27.14], [-8.18, -6.97, 49.32], [-6.9, -8.9, 48.06], [-6.89, -8.9, 45.27], [-8.18, -6.97, 44.01], [-6.87, -8.9, 40.89], [-8.15, -6.96, 39.63], [-8.15, -6.97, 36.83], [-6.87, -8.9, 35.58], [-8.18, -6.98, 32.46], [-6.9, -8.92, 31.19], [-6.87, -8.92, 28.39], [-8.19, -6.98, 27.24], [-4.54, -1.17, 49.32], [-3.25, -3.1, 48.06], [-3.25, -3.1, 45.27], [-4.53, -1.17, 44.01], [-3.22, -3.1, 40.89], [-4.5, -1.17, 39.63], [-4.5, -1.17, 36.83], [-3.22, -3.11, 35.58], [-4.53, -1.18, 32.46], [-3.25, -3.11, 31.2], [-3.25, -3.11, 28.39], [-4.53, -1.18, 27.13]], "relaxed_positions_A": [[-6.38, -3.91, 6.68], [-4.56, -1.82, 7.08], [-6.38, -2.41, 7.39], [-6.38, -0.29, 7.41], [-4.55, -7.94, 7.45], [-6.38, -6.16, 7.87], [-4.55, -9.6, 7.83], [-6.38, -2.7, 8.98], [-4.56, -5.14, 9.34], [-4.55, -0.17, 9.46], [-6.38, -7.54, 9.88], [-4.56, -4.8, 10.95], [-6.38, -1.24, 10.99], [-4.56, -3.16, 11.19], [-6.38, -5.14, 11.42], [-6.38, -7.19, 11.45], [-4.56, -6.7, 11.74], [-6.38, -8.67, 12.26], [-4.56, -1.0, 12.82], [-6.38, -2.95, 13.36], [-4.56, -2.47, 13.65], [-4.56, -4.52, 13.65], [-6.38, -6.52, 13.86], [-4.56, -8.39, 14.06], [-6.38, -4.86, 14.12], [-4.56, -2.1, 15.23], [-6.38, -9.4, 15.6], [-6.38, -4.57, 15.74], [-4.56, -6.93, 16.12], [-6.38, -0.03, 17.22], [-4.56, -3.56, 17.29], [-6.38, -1.68, 17.48], [-4.56, -9.35, 17.69], [-4.56, -7.3, 17.69], [-6.38, -7.78, 17.98], [-4.56, -5.83, 18.53], [-6.38, -3.83, 19.08], [-4.56, -1.88, 19.62], [-6.38, -2.36, 19.91], [-6.38, -0.32, 19.94], [-4.56, -8.0, 20.14], [-6.38, -6.08, 20.33], [-4.56, -9.64, 20.41], [-6.37, -2.72, 21.48], [-4.56, -5.0, 21.86], [-4.56, -0.3, 22.03], [-6.35, -7.58, 22.31], [-4.56, -4.78, 23.49], [-6.37, -1.34, 23.52], [-4.56, -3.13, 23.87], [-6.38, -5.14, 23.91], [-6.38, -7.25, 23.89], [-4.55, -6.68, 24.22], [-6.42, -8.72, 24.65], [-2.73, -3.91, 6.68], [-0.91, -1.82, 7.08], [-2.73, -2.41, 7.39], [-2.73, -0.29, 7.41], [-8.2, -7.94, 7.45], [-2.73, -6.16, 7.87], [-8.2, -9.6, 7.83], [-2.73, -2.7, 8.98], [-8.2, -5.14, 9.34], [-0.91, -0.17, 9.46], [-10.02, -7.54, 9.88], [-8.2, -4.8, 10.95], [-2.73, -1.24, 10.99], [-8.2, -3.16, 11.19], [-2.73, -5.14, 11.42], [-2.74, -7.19, 11.45], [-8.2, -6.7, 11.74], [-10.03, -8.67, 12.26], [-0.91, -1.0, 12.82], [-2.73, -2.95, 13.36], [-8.2, -2.47, 13.65], [-8.2, -4.52, 13.65], [-2.73, -6.52, 13.86], [-8.2, -8.39, 14.06], [-2.73, -4.86, 14.12], [-0.91, -2.1, 15.23], [-10.03, -9.4, 15.6], [-2.73, -4.57, 15.74], [-8.2, -6.93, 16.12], [-2.73, -0.03, 17.22], [-8.2, -3.56, 17.29], [-2.73, -1.68, 17.48], [-8.2, -9.35, 17.69], [-8.2, -7.3, 17.69], [-10.03, -7.78, 17.98], [-8.2, -5.83, 18.53], [-2.73, -3.83, 19.08], [-0.91, -1.88, 19.63], [-2.74, -2.36, 19.91], [-2.73, -0.32, 19.94], [-8.2, -8.0, 20.15], [-2.74, -6.08, 20.33], [-8.2, -9.64, 20.41], [-2.75, -2.72, 21.48], [-8.2, -5.0, 21.81], [-0.91, -0.3, 22.04], [-10.06, -7.58, 22.3], [-8.2, -4.78, 23.44], [-2.74, -1.34, 23.52], [-8.2, -3.12, 23.81], [-2.73, -5.14, 23.91], [-10.02, -7.25, 23.88], [-8.2, -6.66, 24.13], [-9.98, -8.72, 24.64], [-8.18, -3.1, 49.34], [-6.9, -5.03, 48.08], [-6.9, -5.03, 45.29], [-8.18, -3.1, 44.03], [-6.87, -5.03, 40.91], [-8.15, -3.1, 39.65], [-8.15, -3.1, 36.86], [-6.87, -5.04, 35.6], [-8.18, -3.11, 32.48], [-6.89, -5.04, 31.23], [-6.89, -5.03, 28.45], [-8.18, -3.1, 27.18], [-4.54, -5.03, 49.34], [-3.25, -6.96, 48.08], [-3.25, -6.96, 45.29], [-4.53, -5.03, 44.03], [-3.22, -6.96, 40.91], [-4.51, -5.03, 39.65], [-4.51, -5.04, 36.86], [-3.22, -6.97, 35.6], [-4.53, -5.04, 32.48], [-3.25, -6.97, 31.23], [-3.26, -6.98, 28.44], [-4.54, -5.04, 27.18], [-4.54, -8.9, 49.34], [-6.9, -1.16, 48.08], [-6.9, -1.16, 45.29], [-4.53, -8.89, 44.03], [-6.87, -1.16, 40.91], [-4.51, -8.89, 39.65], [-4.51, -8.9, 36.86], [-6.87, -1.17, 35.6], [-4.53, -8.91, 32.48], [-6.89, -1.18, 31.23], [-6.9, -1.16, 28.45], [-4.53, -8.92, 27.18], [-8.18, -6.96, 49.34], [-6.9, -8.9, 48.08], [-6.9, -8.89, 45.29], [-8.18, -6.96, 44.03], [-6.87, -8.89, 40.91], [-8.15, -6.96, 39.65], [-8.15, -6.97, 36.86], [-6.87, -8.9, 35.6], [-8.18, -6.97, 32.48], [-6.9, -8.91, 31.21], [-6.88, -8.92, 28.41], [-8.18, -6.97, 27.23], [-4.54, -1.17, 49.34], [-3.25, -3.1, 48.08], [-3.25, -3.1, 45.29], [-4.53, -1.16, 44.03], [-3.22, -3.1, 40.91], [-4.51, -1.16, 39.65], [-4.51, -1.17, 36.86], [-3.22, -3.1, 35.6], [-4.53, -1.18, 32.48], [-3.25, -3.11, 31.22], [-3.27, -3.11, 28.43], [-4.54, -1.18, 27.13]], "largest_force_eV_per_A": 0.048}, "run_times": ["structure search with the learned potential PET-MAD and D3 (168 atoms): 398 s on 16 vCPUs (AMD EPYC).", "r²SCAN+rVV10 potentials and edges of a bulk crystal in our DFT code, 2 runs (8 to 36 atoms): 8 to 26 s each on 16 vCPUs (Intel Xeon).", "HSE06 band edges of a bulk crystal in our DFT code (36 atoms): 17 s on 60 vCPUs (AMD EPYC).", "HSE06 band edges of a bulk crystal in our DFT code (8 atoms): 14 s on 16 vCPUs (Intel Xeon).", "r²SCAN+rVV10 relaxation of a slab in our DFT code, 3 runs (60 to 168 atoms): 65 to 1,024 s each on 16 vCPUs (AMD EPYC, Intel Xeon).", "r²SCAN+rVV10 single point of a slab in our DFT code, 3 runs (60 to 168 atoms): 48 to 369 s each on 16 vCPUs (AMD EPYC, Intel Xeon)."]}